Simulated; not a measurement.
{"series": "On the (110) face of a rutile dioxide, TaF₅ converts the oxide: a metal atom leaves with F ligands, and the rest of the reagent stays", "what_changes": "the compound", "about": "These values are gathered from the members' own records, and the series may have further members that aren't given here. A pair of members is compared in the methods that have both. The methods disagree on it if two put it in opposite orders, each by more than any stated margin, and it's otherwise too close to tell if one is within that margin. Signs are counted likewise. A percentage is null where the mean size is within the margin. Agreement between methods doesn't show that they're right.", "quantities": [{"quantity": "the energy of the conversion, in eV", "methods_and_checks": ["A model of a step in thermal atomic layer etching. Materials and reagents are varied systematically, so this pair needn't be a known or workable etch. Each value is the energy of its equation's right side less the left, so a large positive one is a very unfavourable step. What isn't in square brackets is a gas. Each gas is the one written molecule, though some would condense or form dimers, as those of Al and Ga do strongly. A conversion counts from the free reagent and the bare surface, so it includes the binding of all that stays. The merely adsorbed reagent may lie far lower, so a negative value doesn't show that the oxide is etched. Plane-wave PAW DFT, with no zero-point terms. Learned potentials proposed the structures, r²SCAN+rVV10 converged them, and any other method is a single point on those. RPBE has no dispersion term, so can put a state that dispersion binds, as it does a large adsorbed molecule, far too high. This sort of step hasn't been checked against measurements on surfaces. With two or more ligands on the atom, one search alone can miss a far lower form. "], "members": [{"member": "SnO₂", "note": "[surface] + TaF₅ → [converted surface, 1 F] + SnF₄. Its own record lists a doubt.", "r²SCAN+rVV10": 1.07, "HSE06-D3(BJ)": 0.97, "rev-vdW-DF2": 1.0, "RPBE": 1.17, "ωB97M-V": 0.94}, {"member": "TiO₂", "note": "[surface] + TaF₅ → [converted surface, 1 F] + TiF₄. Its own record lists a doubt.", "r²SCAN+rVV10": -0.75, "HSE06-D3(BJ)": -0.84, "rev-vdW-DF2": -0.68, "RPBE": -0.39, "ωB97M-V": -0.89}], "agreement": {"margin": 0.03, "all methods but RPBE": {"on_each_member's_sign": {"agree": 2, "disagree": 0}, "on_each_pair's_order": {"agree": 1, "disagree": 0}}, "all methods": {"on_each_member's_sign": {"agree": 2, "disagree": 0}, "on_each_pair's_order": {"agree": 1, "disagree": 0}}, "HSE06-D3(BJ) against r²SCAN+rVV10": {"on_each_member's_sign": {"agree": 2, "disagree": 0}, "on_each_pair's_order": {"agree": 1, "disagree": 0}, "mean_difference": -0.095, "mean_absolute_difference_as_percent_of_the_mean_size": 10.4, "mean_absolute_difference_in_changes_between_members_as_percent_of_their_mean_size": 0.5}, "rev-vdW-DF2 against r²SCAN+rVV10": {"on_each_member's_sign": {"agree": 2, "disagree": 0}, "on_each_pair's_order": {"agree": 1, "disagree": 0}, "mean_difference": 0.0, "mean_absolute_difference_as_percent_of_the_mean_size": 7.7, "mean_absolute_difference_in_changes_between_members_as_percent_of_their_mean_size": 7.7}, "ωB97M-V against r²SCAN+rVV10": {"on_each_member's_sign": {"agree": 2, "disagree": 0}, "on_each_pair's_order": {"agree": 1, "disagree": 0}, "mean_difference": -0.135, "mean_absolute_difference_as_percent_of_the_mean_size": 14.8, "mean_absolute_difference_in_changes_between_members_as_percent_of_their_mean_size": 0.5}, "RPBE against r²SCAN+rVV10": {"on_each_member's_sign": {"agree": 2, "disagree": 0}, "on_each_pair's_order": {"agree": 1, "disagree": 0}, "mean_difference": 0.23, "mean_absolute_difference_as_percent_of_the_mean_size": 25.3, "mean_absolute_difference_in_changes_between_members_as_percent_of_their_mean_size": 14.3}}}]}